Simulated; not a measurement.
{"subject": "Diffusion of Cl in place of Al, with one Al vacancy, along the Σ5 (310)[001] symmetric tilt boundary of CuAl2 (θ phase)", "series": ["Vacancies, alone or with a guest, diffusing along the Σ5 (310)[001] symmetric tilt boundary of CuAl2 (θ phase), in which the moving element changes", "Diffusion of Cl in place of Al, with one Al vacancy, along grain boundaries of CuAl2 (θ phase), in which the boundary changes"], "method": "Plane-wave PAW r²SCAN, at a cutoff of 450 eV, with no spin–orbit coupling, zero-point energy, tunnelling or entropy. The periodic cell has 168 sites and one defect, 9.6 Å from its images. Its size is fixed, as are the atoms at its second boundary, 13.4 Å away. The perfect crystal's cell has 96 sites, and meshes that are about as dense. A learned potential proposed the defect's forms and the hops between them, some of several atoms at once, within about 4.5 Å of the boundary. An optimiser of ours then relaxed on r²SCAN's forces the forms that might be lowest, and the forms and saddles of the lowest routes, aiming at 0.03 eV/Å, on 4 k-points and with a Gaussian smearing of 0.25 eV. Those runs had no spin. It passed by those of the host's hops that the potential, corrected by the case's DFT results, put about 0.3 eV or more under their route's top. Hops in which atoms pass from site to site in a ring round the cell, or that take an antisite about half its width from the rest of the defect, were left out. Each relaxed hop was traced from end to end, in steps that move no atom by more than about 1 Å, so a short one may have no points but its ends and its top. No frequencies were calculated. Each energy is a single point on 23 k-points, with a search for lower electronic states, extrapolated from a smearing of 0.15 eV. There the program solves a few k-points and interpolates to the rest, and the search's trials take a coarser mesh. The other methods are such single points on r²SCAN's deciding structures, on 23 k-points, scaled to their own volume of CuAl2: PBEsol (390 eV, lengths × 1.0011) and RPBE (390 eV, lengths × 1.0199). Lengths, charges and moments are r²SCAN's. A route is a chain of hops that carries Cl on without end, at least partly along the named direction, and its migration barrier is its highest point over that defect's lowest form. A guest and its vacancy or extra atom travel together, within about half the cell's width, so routes on which they part are left out. Of the host's atoms only Al was sent from site to site, so forms and routes with antisites weren't sought, though any that turned up count. They could raise or lower the barrier. Each migration barrier counts from the lowest state in its own cell, so where the boundary binds the mover it can have a higher one than the crystal and still carry more.", "known_errors": "In random cases without a gap, a second search, twice as hard and on another potential, changed the easiest direction's value by 0.03 eV on average (2% of the mean value), and by over 0.1 eV in 4 of 32, and the other direction's by 0.02 eV on average (1% of the mean value), and by over 0.1 eV in 3 of 32. In tests, mostly of metals' grain boundaries, a new search in a cell of about twice the area changed the easiest direction's value by 0.15 eV on average (8% of the mean value), and by over 0.1 eV in 7 of 12, and the other direction's by 0.13 eV on average (6% of the mean value), and by over 0.1 eV in 3 of 11. One ordered boundary or interface at 0 K isn't a real one, which is more disordered and has many routes. ", "lab_check": "Too few measurements could be compared to pass or fail our migration barriers in conducting compounds. The mean error of r²SCAN was 1.56 eV for 3 loosely measured activation energies of guests in films of TiN (205% of their size, with all of ours too high). Such measurements disagree widely, and a film may have open gaps between its grains.", "clean_boundary": {"method": "r²SCAN", "crystal": "θ phase", "sigma": 5, "disorientation_deg": 36.87, "energy_J_m2": 0.273, "excess_volume_A": 0.07, "work_of_separation_J_m2": 2.49, "roomiest_hole_radius_A": 1.96, "roomiest_hole_radius_in_the_bulk_A": 1.85, "repeat_in_coincidence_cells": 1, "found_by": "A search of 829 trials on interatomic potentials, ranked by the learned PET-MAD, varied the grains' slide, the boundary's number of atoms and its repeat, at the crystal's composition. r²SCAN relaxed the lowest candidates, and this is the lowest of those that ended soundly, or the simplest that ties with it."}, "doubts": ["Some of these results are doubtful; see the notes after them."], "in_the_perfect_crystal": [{"defect": "Cl in place of Al, with one Al vacancy", "searched": {"PET-MAD": {"starts": 122, "forms": 29, "paths": 110}, "r²SCAN": {"forms": 3, "paths": 2}}, "forms": [{"form": "A", "Cl": {"neighbours_A": {"Al": [2.38, 2.38], "Cu": [2.5]}, "next_atom_beyond_those_A": 2.98, "Voronoi_volume_A3": 20.4, "from_the_nearest_Al_site_A": 1.57, "Bader_charge_e": -0.95}, "emptiest_Al_site_before_it_was_emptied": {"neighbours_A": {"Cu": [2.56, 2.56, 2.56, 2.56], "Al": [2.7, 2.85, 2.85, 3.07, 3.07, 3.07, 3.07, 3.19, 3.19, 3.19, 3.19]}, "next_atom_beyond_those_A": 4.24, "Voronoi_volume_A3": 15.6}, "nearest_atom_to_that_site_now_A": 1.58, "Cl_to_that_A": 1.58, "over_the_lowest_form_eV": {"r²SCAN": 0.0}}, {"form": "B", "Cl": {"neighbours_A": {"Al": [2.3, 2.43, 2.67], "Cu": [2.59]}, "next_atom_beyond_those_A": 3.03, "Voronoi_volume_A3": 18.9, "from_the_nearest_Al_site_A": 1.2}, "emptiest_Al_site_before_it_was_emptied": {"neighbours_A": {"Cu": [2.56, 2.56, 2.56, 2.56], "Al": [2.7, 2.85, 2.85, 3.07, 3.07, 3.07, 3.07, 3.19, 3.19, 3.19, 3.19]}, "next_atom_beyond_those_A": 4.24, "Voronoi_volume_A3": 15.6}, "nearest_atom_to_that_site_now_A": 2.57, "Cl_to_that_A": 2.75, "over_the_lowest_form_eV": {"r²SCAN": 0.82}}], "main_hops": [{"hop": 1, "between_forms": ["A", "B"], "atoms_that_move_A": [["Al", 2.72]], "Al_at_the_top": {"neighbours_A": {"Cl": [2.34], "Cu": [2.35, 2.41], "Al": [2.61, 2.61]}, "next_atom_beyond_those_A": 2.98, "Voronoi_volume_A3": 17.4}, "top_over_its_two_ends_eV": {"r²SCAN": [1.22, 0.4]}, "top_over_the_lowest_form_eV": {"r²SCAN": 1.22}}], "lowest_route_in_any_direction": {"hops_in_a_repeat": 8, "repeat_A": 4.8, "highest_hop": 1, "migration_barrier_eV": {"r²SCAN": 1.22, "PBEsol": 1.16, "RPBE": 1.1}}}], "at_the_boundary": [{"defect": "Cl in place of Al, with one Al vacancy", "searched": {"PET-MAD": {"starts": 696, "forms": 324, "paths": 428}, "r²SCAN": {"forms": 27, "paths": 19, "further_tops_looked_at": 5}}, "forms": [{"form": "A", "Cl": {"height_A": 0.0, "neighbours_A": {"Al": [2.49, 2.51, 2.66]}, "next_atom_beyond_those_A": 3.01, "Voronoi_volume_A3": 22.3, "from_the_nearest_Al_site_A": 1.34}, "emptiest_Al_site_before_it_was_emptied": {"height_A": 0.0, "neighbours_A": {"Cu": [2.54, 2.54], "Al": [2.64, 2.64, 2.88, 2.88, 2.88, 2.88, 2.95, 2.95, 3.07, 3.07, 3.07]}, "next_atom_beyond_those_A": 3.99, "Voronoi_volume_A3": 15.5}, "nearest_atom_to_that_site_now_A": 1.78, "Cl_to_that_A": 1.78, "over_the_lowest_form_eV": {"r²SCAN": 0.0}}, {"form": "B", "Cl": {"height_A": 0.01, "neighbours_A": {"Al": [2.49, 2.5, 2.64]}, "next_atom_beyond_those_A": 3.02, "Voronoi_volume_A3": 22.2, "from_the_nearest_Al_site_A": 1.34}, "emptiest_Al_site_before_it_was_emptied": {"height_A": 0.0, "neighbours_A": {"Cu": [2.54, 2.54], "Al": [2.64, 2.64, 2.88, 2.88, 2.88, 2.88, 2.95, 2.95, 3.07, 3.07, 3.07]}, "next_atom_beyond_those_A": 3.99, "Voronoi_volume_A3": 15.5}, "nearest_atom_to_that_site_now_A": 1.78, "Cl_to_that_A": 1.78, "over_the_lowest_form_eV": {"r²SCAN": 0.04}}, {"form": "C", "Cl": {"height_A": 0.0, "neighbours_A": {"Al": [2.21]}, "next_atom_beyond_those_A": 2.74, "Voronoi_volume_A3": 19.5, "from_the_nearest_Al_site_A": 1.25}, "emptiest_Al_site_before_it_was_emptied": {"height_A": 0.0, "neighbours_A": {"Cu": [2.38, 2.38, 2.38, 2.38]}, "next_atom_beyond_those_A": 2.66, "Voronoi_volume_A3": 13.7}, "nearest_atom_to_that_site_now_A": 2.24, "Cl_to_that_A": 2.62, "over_the_lowest_form_eV": {"r²SCAN": 0.83}}, {"form": "D", "Cl": {"height_A": 0.0, "neighbours_A": {"Al": [2.22]}, "next_atom_beyond_those_A": 2.74, "Voronoi_volume_A3": 19.5, "from_the_nearest_Al_site_A": 1.23}, "emptiest_Al_site_before_it_was_emptied": {"height_A": 0.0, "neighbours_A": {"Cu": [2.38, 2.38, 2.38, 2.38]}, "next_atom_beyond_those_A": 2.66, "Voronoi_volume_A3": 13.7}, "nearest_atom_to_that_site_now_A": 2.19, "Cl_to_that_A": 2.64, "over_the_lowest_form_eV": {"r²SCAN": 0.83}}, {"form": "E", "Cl": {"height_A": 0.02, "neighbours_A": {"Al": [2.39, 2.58, 2.8, 2.8, 2.84, 2.88]}, "next_atom_beyond_those_A": 3.33, "Voronoi_volume_A3": 18.6, "from_the_nearest_Al_site_A": 0.9, "Bader_charge_e": -1.05}, "emptiest_Al_site_before_it_was_emptied": {"height_A": 2.25, "neighbours_A": {"Cu": [2.56, 2.56, 2.57, 2.57], "Al": [2.71, 2.88, 2.88, 2.95, 3.08, 3.08, 3.08, 3.08]}, "next_atom_beyond_those_A": 3.22, "Voronoi_volume_A3": 15.7}, "nearest_atom_to_that_site_now_A": 2.45, "Cl_to_that_A": 4.45, "over_the_lowest_form_eV": {"r²SCAN": 1.13}}, {"form": "F", "Cl": {"height_A": 2.91, "neighbours_A": {"Al": [2.32, 2.34]}, "next_atom_beyond_those_A": 2.64, "Voronoi_volume_A3": 19.8, "from_the_nearest_Al_site_A": 1.35}, "emptiest_Al_site_before_it_was_emptied": {"height_A": 1.64, "neighbours_A": {"Cu": [2.53, 2.53, 2.53, 2.53], "Al": [2.74, 3.03, 3.03, 3.08, 3.08, 3.1, 3.1, 3.14, 3.23, 3.24, 3.28]}, "next_atom_beyond_those_A": 4.21, "Voronoi_volume_A3": 16.0}, "nearest_atom_to_that_site_now_A": 1.79, "Cl_to_that_A": 1.87, "host_atoms_well_off_their_sites": 1, "over_the_lowest_form_eV": {"r²SCAN": 1.39}}, {"form": "G", "Cl": {"height_A": 3.28, "neighbours_A": {"Al": [2.43, 2.49, 2.83, 3.13], "Cu": [2.55, 2.63, 2.82, 3.03]}, "next_atom_beyond_those_A": 3.64, "Voronoi_volume_A3": 19.5, "from_the_nearest_Al_site_A": 1.41}, "emptiest_Al_site_before_it_was_emptied": {"height_A": 1.64, "neighbours_A": {"Cu": [2.53, 2.53, 2.53, 2.53], "Al": [2.74, 3.03, 3.03, 3.08, 3.08, 3.1, 3.1, 3.14, 3.23, 3.24, 3.28]}, "next_atom_beyond_those_A": 4.21, "Voronoi_volume_A3": 16.0}, "nearest_atom_to_that_site_now_A": 1.82, "Cl_to_that_A": 1.88, "host_atoms_well_off_their_sites": 1, "over_the_lowest_form_eV": {"r²SCAN": 2.23}}], "main_hops": [{"hop": 1, "between_forms": ["C", "D"], "atoms_that_move_A": [["Cl", 2.1]], "Cl_at_the_top": {"height_A": 0.01, "neighbours_A": {"Al": [2.46, 2.46, 2.58, 2.64]}, "next_atom_beyond_those_A": 3.16, "Voronoi_volume_A3": 17.8, "Bader_charge_e": -1.14}, "top_over_its_two_ends_eV": {"r²SCAN": [0.48, 0.48]}, "top_over_the_lowest_form_eV": {"r²SCAN": 1.31}}, {"hop": 2, "between_forms": ["A", "one that isn't listed"], "atoms_that_move_A": [["Al", 2.72], ["Cl", 0.95]], "Cl_at_the_top": {"height_A": 0.11, "neighbours_A": {"Al": [2.4, 2.62, 2.75, 2.81, 2.98, 3.04]}, "next_atom_beyond_those_A": 3.2, "Voronoi_volume_A3": 19.3}, "top_over_the_lowest_form_eV": {"r²SCAN": 1.43}}, {"hop": 3, "between_forms": ["one that isn't listed", "one that isn't listed"], "atoms_that_move_A": [["Al", 2.29]], "Al_at_the_top": {"height_A": 1.98, "neighbours_A": {"Cu": [2.34, 2.37]}, "next_atom_beyond_those_A": 2.69, "Voronoi_volume_A3": 18.5, "Bader_charge_e": 1.05}, "top_over_the_lowest_form_eV": {"r²SCAN": 1.45}}, {"hop": 4, "between_forms": ["E", "one that isn't listed"], "atoms_that_move_A": [["Al", 2.32]], "Al_at_the_top": {"height_A": 1.98, "neighbours_A": {"Cu": [2.34, 2.36]}, "next_atom_beyond_those_A": 2.69, "Voronoi_volume_A3": 18.5, "Bader_charge_e": 1.07}, "top_over_the_lowest_form_eV": {"r²SCAN": 1.49}}, {"hop": 5, "between_forms": ["E", "B"], "atoms_that_move_A": [["Al", 2.74], ["Cl", 0.94]], "Cl_at_the_top": {"height_A": 0.09, "neighbours_A": {"Al": [2.39, 2.65, 2.66, 2.86, 2.97, 3.01]}, "next_atom_beyond_those_A": 3.24, "Voronoi_volume_A3": 19.2}, "top_over_its_two_ends_eV": {"r²SCAN": [0.37, 1.46]}, "top_over_the_lowest_form_eV": {"r²SCAN": 1.51}}, {"hop": 6, "between_forms": ["one that isn't listed", "one that isn't listed"], "atoms_that_move_A": [["Al", 1.82]], "Al_at_the_top": {"height_A": 0.83, "neighbours_A": {"Cu": [2.37, 2.4, 2.42, 2.44], "Al": [2.68, 2.71, 2.71]}, "next_atom_beyond_those_A": 3.33, "Voronoi_volume_A3": 16.5}, "top_over_the_lowest_form_eV": {"r²SCAN": 2.51}}, {"hop": 7, "between_forms": ["one that isn't listed", "one that isn't listed"], "atoms_that_move_A": [["Al", 2.73], ["Cl", 1.6]], "Cl_at_the_top": {"height_A": 2.46, "neighbours_A": {"Al": [2.29, 2.37, 2.43]}, "next_atom_beyond_those_A": 2.82, "Voronoi_volume_A3": 18.4}, "top_over_the_lowest_form_eV": {"r²SCAN": 2.56}}, {"hop": 8, "between_forms": ["G", "F"], "atoms_that_move_A": [["Al", 3.2], ["Cl", 1.88]], "Cl_at_the_top": {"height_A": 2.59, "neighbours_A": {"Al": [2.32, 2.32, 2.35]}, "next_atom_beyond_those_A": 2.92, "Voronoi_volume_A3": 18.4}, "top_over_its_two_ends_eV": {"r²SCAN": [0.37, 1.21]}, "top_over_the_lowest_form_eV": {"r²SCAN": 2.6}}], "lowest_route_along_[001]": {"hops_in_a_repeat": 7, "repeat_A": {"[001]": 4.8, "[1-30]": 0.0}, "highest_hop": 5, "migration_barrier_eV": {"r²SCAN": 1.51, "PBEsol": 1.33, "RPBE": 1.26}}, "lowest_route_along_[1-30]": {"highest_hop": 8, "migration_barrier_eV": {"r²SCAN": 2.6, "PBEsol": 2.49, "RPBE": 2.23}}}], "result": {"in the perfect crystal": {"migration_barrier_eV": {"r²SCAN": 1.22, "PBEsol": 1.16, "RPBE": 1.1}}, "along [001]": {"migration_barrier_eV": {"r²SCAN": 1.51, "PBEsol": 1.33, "RPBE": 1.26}}, "along [1-30]": {"migration_barrier_eV": {"r²SCAN": 2.6, "PBEsol": 2.49, "RPBE": 2.23}}, "segregation_energy_eV_negative_if_bound": {"r²SCAN": -1.6, "PBEsol": -1.49, "RPBE": -1.36}, "easiest_top_over_the_lowest_state_in_the_perfect_crystal_eV": {"r²SCAN": -0.1, "PBEsol": -0.17, "RPBE": -0.1}, "easiest_direction_less_the_perfect_crystal_eV": {"r²SCAN": 0.28, "PBEsol": 0.17, "RPBE": 0.16}, "agreement": "The methods agree on the sign. In r²SCAN, PBEsol and RPBE the migration barrier is higher along the boundary. They span 0.12 eV, or 43% of the largest.", "with_the_segregation_energy_counted": {"about": "That difference plus the segregation energy is the change in the activation energy of the flux that this defect carries, while it's dilute and in equilibrium with the perfect crystal. A strongly bound one soon fills its sites, and then gains less. Another defect may carry more.", "easiest_direction_less_the_perfect_crystal_eV": {"r²SCAN": -1.32, "PBEsol": -1.33, "RPBE": -1.2}, "agreement": "The methods agree on the sign. In r²SCAN, PBEsol and RPBE that flux has a lower activation energy along the boundary. They span 0.13 eV, or 10% of the largest."}, "log10_rates": {"about": "The common logarithm of (kT/h) exp(−E/kT), per second, with that migration barrier as E. The prefactor is assumed, and entropies and correlation are left out, so it may be off by a few powers of ten. It's for a defect that is already there.", "at_100_C": {"easiest direction": {"r²SCAN": -7.5, "PBEsol": -5.1, "RPBE": -4.1, "spread": 3.4}, "perfect crystal": {"r²SCAN": -3.6, "PBEsol": -2.8, "RPBE": -2.0, "spread": 1.6}}, "at_400_C": {"easiest direction": {"r²SCAN": 1.8, "PBEsol": 3.2, "RPBE": 3.7, "spread": 1.9}, "perfect crystal": {"r²SCAN": 4.0, "PBEsol": 4.5, "RPBE": 4.9, "spread": 0.9}}}}, "structures": {"of": "Cl in place of Al, with one Al vacancy, at the boundary, relaxed in r²SCAN", "cell_A": [[9.5995, 0.0, 0.0], [-2.3999, 9.4891, 0.0], [0.0, 0.0, 26.7024]], "boundary_at_z_A": 13.35, "symbols": "Cu Cu Cu Cu Cu Cu Cu Cu Cu Cu Cu Cu Al Al Al Al Al Al Al Al Al Al Al Al Al Al Al Al Cu Cu Cu Cu Cu Cu Cu Cu Cu Cu Cu Cu Cu Cu Cu Cu Cu Cu Cu Cu Cu Cu Cu Cu Cu Cu Cu Cu Cu Cu Cu Cu Cu Cu Cu Cu Cu Cu Cu Cu Cu Cu Cu Cu Al Al Al Al Al Al Al Al Al Al Al Al Al Al Al Al Al Al Al Al Al Al Al Al Al Al Al Al Al Al Al Al Al Al Al Al Al Al Al Al Al Al Al Al Al Al Al Al Al Al Al Al Al Al Al Al Al Al Al Al Al Al Al Al Al Al Al Al Al Al Al Al Al Al Al Al Al Al Al Al Al Al Al Al Al Al Al Al Al Al Al Al Al Al Cl", "lowest_form_A": [[1.2, 1.06, 0.0], [3.6, 1.06, 0.0], [5.97, 4.74, 1.99], [3.63, 4.74, 1.99], [3.63, 4.74, 24.72], [5.97, 4.74, 24.72], [6.0, 1.06, 0.0], [8.4, 1.06, 0.0], [10.77, 4.74, 1.99], [8.43, 4.74, 1.99], [8.43, 4.74, 24.72], [10.77, 4.74, 24.72], [4.8, 6.38, 0.0], [4.8, 3.39, 0.0], [2.4, 5.23, 0.0], [2.4, 8.3, 0.0], [4.8, 8.8, 1.51], [2.4, 2.55, 1.64], [2.4, 2.55, 25.06], [4.8, 8.8, 25.19], [9.6, 6.38, 0.0], [9.6, 3.39, 0.0], [7.2, 5.23, 0.0], [7.2, 8.3, 0.0], [9.6, 8.8, 1.51], [7.2, 2.55, 1.64], [7.2, 2.55, 25.06], [9.6, 8.8, 25.19], [6.0, 8.56, 3.79], [3.6, 8.57, 3.79], [1.2, 2.83, 5.73], [3.6, 2.83, 5.74], [3.59, 6.67, 7.6], [5.99, 6.66, 7.62], [3.59, 0.94, 9.6], [1.19, 0.91, 9.56], [3.56, 4.82, 11.26], [1.2, 4.76, 11.32], [5.96, 8.42, 13.35], [3.55, 8.43, 13.35], [1.2, 4.76, 15.39], [3.56, 4.82, 15.44], [1.19, 0.91, 17.14], [3.58, 0.94, 17.1], [5.99, 6.66, 19.08], [3.59, 6.67, 19.11], [3.6, 2.83, 20.96], [1.2, 2.83, 20.97], [3.6, 8.57, 22.91], [6.0, 8.56, 22.91], [10.8, 8.57, 3.79], [8.41, 8.56, 3.79], [6.0, 2.83, 5.75], [8.4, 2.83, 5.73], [8.4, 6.66, 7.62], [10.79, 6.66, 7.6], [8.38, 0.92, 9.56], [6.0, 0.95, 9.6], [8.37, 4.7, 11.48], [6.0, 4.73, 11.42], [10.79, 8.27, 13.35], [8.37, 8.4, 13.35], [6.0, 4.73, 15.28], [8.37, 4.69, 15.23], [6.0, 0.94, 17.1], [8.38, 0.92, 17.14], [10.79, 6.66, 19.11], [8.4, 6.66, 19.08], [8.4, 2.83, 20.97], [6.0, 2.83, 20.96], [8.4, 8.56, 22.91], [10.8, 8.57, 22.91], [4.8, 0.73, 2.24], [2.4, 6.95, 2.27], [4.8, 3.12, 3.52], [4.8, 6.3, 3.62], [2.4, 1.31, 4.08], [2.4, 4.5, 4.22], [2.4, 6.94, 5.37], [4.8, 0.59, 5.48], [4.79, 5.08, 6.0], [4.8, 8.3, 6.05], [2.4, 1.21, 7.32], [2.38, 4.42, 7.34], [2.39, 8.9, 7.93], [4.8, 2.55, 7.96], [4.79, 5.02, 9.11], [4.79, 8.2, 9.25], [2.35, 3.2, 9.72], [2.37, 6.43, 9.81], [4.8, 2.69, 10.84], [2.41, 8.77, 11.15], [4.78, 6.96, 11.7], [2.38, 0.38, 11.74], [2.34, 5.98, 13.35], [4.6, 4.36, 13.35], [2.38, 0.37, 14.98], [4.78, 6.96, 15.0], [2.41, 8.77, 15.56], [4.8, 2.68, 15.86], [2.37, 6.42, 16.9], [2.35, 3.2, 16.99], [4.78, 8.2, 17.45], [4.79, 5.02, 17.6], [4.8, 2.55, 18.74], [2.39, 8.9, 18.78], [2.38, 4.42, 19.37], [2.4, 1.2, 19.39], [4.8, 8.3, 20.65], [4.79, 5.08, 20.7], [4.8, 0.59, 21.22], [2.39, 6.94, 21.33], [2.4, 4.5, 22.49], [2.4, 1.31, 22.62], [4.8, 6.3, 23.08], [4.8, 3.12, 23.18], [2.4, 6.95, 24.43], [4.8, 0.73, 24.46], [9.6, 0.73, 2.25], [7.2, 6.95, 2.27], [9.6, 3.12, 3.52], [9.6, 6.3, 3.62], [7.2, 1.31, 4.08], [7.2, 4.5, 4.22], [7.2, 6.94, 5.38], [9.6, 0.59, 5.46], [9.59, 5.08, 6.0], [9.59, 8.3, 6.05], [7.2, 1.2, 7.31], [7.21, 4.42, 7.35], [7.2, 8.9, 7.88], [9.6, 2.55, 7.97], [9.58, 5.0, 9.14], [9.59, 8.17, 9.26], [7.26, 3.22, 9.73], [7.2, 6.33, 9.86], [9.59, 2.51, 11.06], [7.11, 8.73, 11.09], [9.56, 6.89, 11.69], [7.14, 0.71, 11.89], [7.15, 3.22, 13.35], [7.17, 6.11, 13.35], [9.86, 3.9, 13.35], [9.54, 1.12, 13.35], [7.14, 0.71, 14.81], [9.55, 6.89, 15.02], [7.11, 8.73, 15.61], [9.59, 2.51, 15.65], [7.19, 6.32, 16.85], [7.25, 3.22, 16.98], [9.59, 8.17, 17.44], [9.58, 5.0, 17.56], [9.6, 2.55, 18.74], [7.19, 8.9, 18.82], [7.21, 4.42, 19.35], [7.19, 1.2, 19.4], [9.59, 8.3, 20.65], [9.59, 5.08, 20.7], [9.6, 0.59, 21.24], [7.19, 6.94, 21.32], [7.2, 4.5, 22.48], [7.2, 1.31, 22.62], [9.6, 6.3, 23.08], [9.6, 3.12, 23.18], [7.2, 6.95, 24.43], [9.6, 0.73, 24.46], [3.26, 2.07, 13.35]], "top_of_the_easiest_route_A": [[1.2, 1.06, 0.0], [3.6, 1.06, 0.0], [5.97, 4.74, 1.99], [3.63, 4.74, 1.99], [3.63, 4.74, 24.72], [5.97, 4.74, 24.72], [6.0, 1.06, 0.0], [8.4, 1.06, 0.0], [10.77, 4.74, 1.99], [8.43, 4.74, 1.99], [8.43, 4.74, 24.72], [10.77, 4.74, 24.72], [4.8, 6.38, 0.0], [4.8, 3.39, 0.0], [2.4, 5.23, 0.0], [2.4, 8.3, 0.0], [4.8, 8.8, 1.51], [2.4, 2.55, 1.64], [2.4, 2.55, 25.06], [4.8, 8.8, 25.19], [9.6, 6.38, 0.0], [9.6, 3.39, 0.0], [7.2, 5.23, 0.0], [7.2, 8.3, 0.0], [9.6, 8.8, 1.51], [7.2, 2.55, 1.64], [7.2, 2.55, 25.06], [9.6, 8.8, 25.19], [5.99, 8.57, 3.8], [3.6, 8.57, 3.79], [1.19, 2.84, 5.74], [3.59, 2.84, 5.73], [3.58, 6.68, 7.6], [5.98, 6.67, 7.63], [3.56, 0.93, 9.57], [1.17, 0.94, 9.6], [3.59, 4.76, 11.32], [1.22, 4.81, 11.28], [5.98, 8.32, 13.39], [3.59, 8.3, 13.37], [1.2, 4.76, 15.4], [3.58, 4.75, 15.4], [1.19, 0.91, 17.1], [3.58, 0.9, 17.14], [5.98, 6.65, 19.08], [3.59, 6.65, 19.11], [3.59, 2.82, 20.97], [1.2, 2.82, 20.96], [3.6, 8.56, 22.91], [6.0, 8.56, 22.91], [10.79, 8.57, 3.79], [8.4, 8.57, 3.8], [5.99, 2.85, 5.73], [8.38, 2.85, 5.74], [8.37, 6.68, 7.63], [10.77, 6.67, 7.6], [8.36, 0.94, 9.58], [5.97, 0.92, 9.52], [8.36, 4.77, 11.41], [6.01, 4.7, 11.45], [10.82, 8.35, 13.38], [8.38, 8.33, 13.38], [6.01, 4.68, 15.25], [8.37, 4.69, 15.25], [6.0, 0.9, 17.17], [8.38, 0.9, 17.13], [10.78, 6.64, 19.1], [8.38, 6.64, 19.08], [8.39, 2.82, 20.95], [6.0, 2.83, 20.97], [8.4, 8.56, 22.91], [10.79, 8.56, 22.91], [4.8, 0.73, 2.24], [2.4, 6.95, 2.28], [4.79, 3.12, 3.52], [4.8, 6.31, 3.61], [2.39, 1.32, 4.08], [2.39, 4.51, 4.22], [2.38, 6.95, 5.38], [4.8, 0.6, 5.46], [4.79, 5.09, 6.0], [4.79, 8.3, 6.05], [2.37, 1.23, 7.32], [2.39, 4.43, 7.34], [2.37, 8.9, 7.89], [4.77, 2.55, 7.96], [4.8, 4.99, 9.13], [4.79, 8.18, 9.29], [2.43, 3.21, 9.72], [2.4, 6.36, 9.79], [4.81, 2.5, 11.06], [2.39, 8.7, 11.08], [4.81, 6.89, 11.69], [2.38, 0.24, 11.68], [2.39, 5.95, 13.35], [4.56, 3.95, 13.35], [4.94, 1.09, 13.35], [2.41, 0.39, 14.97], [4.81, 6.88, 15.03], [2.46, 8.75, 15.62], [4.82, 2.49, 15.66], [2.39, 6.36, 16.9], [2.41, 3.17, 16.97], [4.79, 8.17, 17.45], [4.8, 4.99, 17.57], [4.79, 2.54, 18.73], [2.38, 8.88, 18.82], [2.4, 4.39, 19.35], [2.39, 1.2, 19.39], [4.8, 8.28, 20.66], [4.79, 5.07, 20.7], [4.8, 0.59, 21.24], [2.39, 6.94, 21.33], [2.4, 4.49, 22.49], [2.39, 1.3, 22.63], [4.8, 6.3, 23.08], [4.8, 3.12, 23.18], [2.4, 6.95, 24.43], [4.8, 0.72, 24.46], [9.6, 0.73, 2.25], [7.2, 6.96, 2.28], [9.59, 3.12, 3.52], [9.6, 6.31, 3.62], [7.2, 1.31, 4.09], [7.2, 4.51, 4.22], [7.18, 6.95, 5.39], [9.59, 0.6, 5.48], [9.58, 5.09, 6.01], [9.58, 8.31, 6.06], [7.18, 1.21, 7.29], [7.17, 4.42, 7.36], [7.17, 8.93, 7.93], [9.58, 2.55, 7.96], [9.56, 5.03, 9.12], [9.56, 8.18, 9.27], [7.13, 3.21, 9.73], [7.15, 6.41, 9.88], [9.56, 2.74, 10.81], [9.6, 6.9, 11.69], [7.07, 0.47, 11.75], [7.24, 3.12, 13.33], [7.19, 6.06, 13.35], [9.82, 4.02, 13.31], [9.51, 0.74, 12.47], [7.24, 0.67, 14.83], [9.59, 6.88, 15.02], [7.17, 8.74, 15.58], [9.54, 2.59, 15.78], [7.18, 6.33, 16.84], [7.15, 3.18, 16.97], [9.59, 8.15, 17.45], [9.56, 4.99, 17.56], [9.59, 2.53, 18.73], [7.2, 8.88, 18.8], [7.18, 4.4, 19.33], [7.19, 1.18, 19.41], [9.59, 8.28, 20.64], [9.59, 5.07, 20.71], [9.6, 0.58, 21.22], [7.19, 6.92, 21.32], [7.2, 4.5, 22.49], [7.2, 1.3, 22.62], [9.6, 6.3, 23.09], [9.6, 3.12, 23.18], [7.2, 6.95, 24.43], [9.6, 0.73, 24.45], [2.15, 2.21, 13.45]]}, "notes_on_the_results": {"doubts": ["For Cl in place of Al, with one Al vacancy, at the boundary: its route along [1-30] passes a form with an atom on another element's site, and such routes weren't sought systematically."]}, "run_times": ["search for forms and paths on the learned potential PET-MAD (167 atoms): 5,383 s on 16 vCPUs (AMD EPYC).", "r²SCAN relaxations of forms, paths and saddles in the DFT code, 32 runs (167 atoms): 8 to 54 s each on one H100.", "force constants on the learned potential PET-MAD, from which DFT's optimiser starts, 31 runs (167 atoms): 40 to 165 s each on 8 vCPUs (AMD EPYC, Intel Xeon).", "search for forms and paths on the learned potential PET-MAD, 16 runs (95 to 167 atoms): 3 to 474 s each on 8 vCPUs (AMD EPYC, Intel Xeon).", "r²SCAN relaxations of forms, paths and saddles in the DFT code, 8 runs (95 to 167 atoms): 151 to 1,673 s each on 8 vCPUs (AMD EPYC 9755).", "r²SCAN single point, with a search for lower electronic states, in the DFT code, 16 runs (167 to 168 atoms): 29 to 45 s each on one H100.", "PBEsol stresses of the perfect crystal, for its lattice, in the DFT code (6 atoms): 51 s on 16 vCPUs (AMD EPYC).", "PBEsol single point, with a search for lower electronic states, in the DFT code, 7 runs (167 to 168 atoms): 19 to 26 s each on one H100.", "RPBE stresses of the perfect crystal, for its lattice, in the DFT code (6 atoms): 49 s on 16 vCPUs (AMD EPYC).", "RPBE single point, with a search for lower electronic states, in the DFT code, 7 runs (167 to 168 atoms): 20 to 23 s each on one H100.", "r²SCAN single point, with a search for lower electronic states, in the DFT code, 4 runs (95 to 96 atoms): 247 to 498 s each on 8 vCPUs (AMD EPYC, AMD EPYC 9755).", "PBEsol single point, with a search for lower electronic states, in the DFT code, 3 runs (95 to 96 atoms): 148 to 193 s each on 8 vCPUs (AMD EPYC, AMD EPYC 9755).", "RPBE single point, with a search for lower electronic states, in the DFT code, 3 runs (95 to 96 atoms): 126 to 198 s each on 8 vCPUs (AMD EPYC, AMD EPYC 9755)."]}